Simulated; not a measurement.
{"series": "Adsorption of the compounds MF3 on bare bixbyite In₂O₃(111)", "what_changes": "the central atom M", "about": "These values are gathered from the members' own records, and the series may have further members that aren't given here. A pair of members is compared in the methods that have both. The methods disagree on it if two put it in opposite orders, each by more than any stated margin, and it's otherwise too close to tell if one is within that margin. Signs are counted likewise. A percentage is null where the mean size is within the margin. Agreement between methods doesn't show that they're right.", "quantities": [{"quantity": "adsorption energy, in eV", "methods_and_checks": ["Plane-wave PAW DFT, with one adsorbate in a periodic slab's cell. A learned potential proposed the poses, r²SCAN+rVV10 relaxed the best, and the other functionals took its lowest structure, which they relaxed again on metals and left as it was elsewhere, so another form may be lower in them. Each value is for the lowest structure found in which the adsorbate stays whole, counted from the clean slab and the free adsorbate, and is negative for binding. A member that reacted in every start, or in effect in its lowest structure, is missing. Reactions weren't searched for and no barrier was calculated, so a member with no remark on a lower product may be only metastable too. Members can also differ in their cell, as each one's coverage shows, and unlike surfaces in their slab's thickness and in how fully they're ended."], "members": [{"member": "BF3", "note": "0.6 per nm²; B bonded to the surface's O at 1.46 Å; its class is unchecked against measurements", "r²SCAN+rVV10": -2.08, "rev-vdW-DF2": -1.65, "RPBE-D3": -1.37, "HSE06-D3": -2.03, "ωB97M-V": -2.14}, {"member": "NF3", "note": "0.6 per nm²; N partly bonded to the surface's In at 2.75 Å; the search also met a lower product of a reaction, at -6.44 eV in r²SCAN+rVV10; its class is unchecked against measurements", "r²SCAN+rVV10": -0.45, "rev-vdW-DF2": -0.27, "RPBE-D3": -0.15, "HSE06-D3": -0.29, "ωB97M-V": -0.42}, {"member": "ClF3", "note": "0.6 per nm²; F bonded to the surface's In at 2.13 Å, with 1 Cl–F bond much stretched; the search also met a lower product of a reaction, at -4.12 eV in r²SCAN+rVV10; its class is unchecked against measurements; its own record has a doubt", "r²SCAN+rVV10": -1.75, "rev-vdW-DF2": -1.51, "RPBE-D3": -1.27, "HSE06-D3": -1.41, "ωB97M-V": -1.34}], "agreement": {"margin": 0.05, "all methods": {"on_each_member's_sign": {"agree": 3, "disagree": 0}, "on_each_pair's_order": {"agree": 3, "disagree": 0}}, "rev-vdW-DF2 against r²SCAN+rVV10": {"on_each_member's_sign": {"agree": 3, "disagree": 0}, "on_each_pair's_order": {"agree": 3, "disagree": 0}, "mean_difference": 0.283, "mean_absolute_difference_as_percent_of_the_mean_size": 19.9, "mean_absolute_difference_in_changes_between_members_as_percent_of_their_mean_size": 15.3}, "RPBE-D3 against r²SCAN+rVV10": {"on_each_member's_sign": {"agree": 3, "disagree": 0}, "on_each_pair's_order": {"agree": 3, "disagree": 0}, "mean_difference": 0.497, "mean_absolute_difference_as_percent_of_the_mean_size": 34.8, "mean_absolute_difference_in_changes_between_members_as_percent_of_their_mean_size": 25.2}, "HSE06-D3 against r²SCAN+rVV10": {"on_each_member's_sign": {"agree": 3, "disagree": 0}, "on_each_pair's_order": {"agree": 3, "disagree": 0}, "mean_difference": 0.183, "mean_absolute_difference_as_percent_of_the_mean_size": 12.9, "mean_absolute_difference_in_changes_between_members_as_percent_of_their_mean_size": 17.8}, "ωB97M-V against r²SCAN+rVV10": {"on_each_member's_sign": {"agree": 3, "disagree": 0}, "on_each_pair's_order": {"agree": 3, "disagree": 0}, "mean_difference": 0.127, "mean_absolute_difference_as_percent_of_the_mean_size": 11.7, "mean_absolute_difference_in_changes_between_members_as_percent_of_their_mean_size": 28.8}}}]}